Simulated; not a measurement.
{"formula": "CaHgP2O7", "space_group": "P-1", "property": "Bader charges", "method": {"name": "r²SCAN, with Bader's analysis of the density", "program": "our DFT code", "known_error": "In our tests on over 100 crystals, our DFT code's and VASP's mean charges of an element differed by 0.01 e in the median, and by about 0.3 e at most, in perchlorates, where our DFT code's match a calculation with all the electrons."}, "notes": ["Sites are numbered by element in the order of the structure's list, and are given only where an element's atoms differ by 0.05 e or more.", "A Bader charge is not an oxidation state: in a salt it's usually smaller, and in an alloy it also counts how the atoms share the space.", "Our own script averages the atoms' charges, and gives any maximum of the density on a bond between two like atoms of a non-metal or metalloid to those atoms.", "The values leave out spin–orbit coupling.", "The remaining notes are on the crystal's structure and ground state.", "The gap in r²SCAN is typically 20 to 30% too narrow, by our tests."], "structure": {"cell": {"a": 6.567, "b": 6.655, "c": 6.782, "alpha": 85.32, "beta": 88.08, "gamma": 66.48}, "sites": [["Ca", "2i", 0.206, 0.2547, 0.3874], ["Hg", "2i", 0.2382, 0.8871, 0.859], ["P", "2i", 0.2857, 0.7572, 0.3623], ["P", "2i", 0.302, 0.3688, 0.8721], ["O", "2i", 0.1245, 0.6018, 0.8684], ["O", "2i", 0.1501, 0.955, 0.2191], ["O", "2i", 0.1626, 0.6192, 0.4414], ["O", "2i", 0.244, 0.2199, 0.7474], ["O", "2i", 0.3811, 0.8483, 0.5187], ["O", "2i", 0.3807, 0.2636, 0.0788], ["O", "2i", 0.4868, 0.5989, 0.2348]], "relaxed_in": "r²SCAN", "starting_structure": "a guess, made by putting other elements into another crystal's structure, and relaxing or resizing it with learned potentials"}, "values": {"mean_charges_e": {"Ca": 1.69, "Hg": 1.24, "P": 3.87, "O": -1.52}, "charges_of_unlike_sites_e": {"O1": -1.47, "O2": -1.48, "O3": -1.57, "O4": -1.49, "O5": -1.53, "O6": -1.5, "O7": -1.62}, "mean_basin_volumes_Å3": {"Ca": 12.1, "Hg": 17.6, "P": 2.8, "O": 14.3}}, "ground_state": {"method": "r²SCAN", "program": "our DFT code", "energy_above_hull_meV_per_atom": 0, "magnetic_order": "none"}, "run_times": {"this_property": ["Our DFT code, r²SCAN single point with Bader charges (22 atoms, 150 k-points): 22 s on 16 vCPUs (Intel Xeon)."]}}